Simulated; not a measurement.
{"material": "P-43n Ag₃PO₄(110) on Fd-3m ZnGa₂O₄(110)", "family": "junctions of semiconductors and insulators", "design": {"substrate": "ZnGa2O4", "film": "Ag3PO4", "fit": 1}, "method": "One abrupt interface between two stoichiometric slabs in vacuum, at 0 K, with the film strained to the substrate. Indices are on the axes of each space group's standard setting. Each crystal was relaxed beforehand in r²SCAN+rVV10 in VASP. The learned potential PET-MAD ranked its faces and endings, and with D3 chose the arrangement, and but for magnetic metals and some other magnets set the film's thinning and inner displacements and each slab's far face, which DFT holds as they are. r²SCAN+rVV10 in our DFT code (PAW, 480 eV, dipole correction) relaxed up to 6 Å on each side of the interface, and the same atoms of each slab alone, for up to three pairs of endings. The values are those of the pair with the highest work of separation less the cost of its two cuts, which is the potential's less what the bare slabs gain in DFT. Band edges are those of the unstrained bulk crystals in HSE06, plus any spin–orbit shift from r²SCAN in VASP, lined up by the atoms' potentials in each slab's middle, and followed to the interface along any field there.", "check_against_measurements": {"summary": "The valence offsets were compared with published measurements on 103 pairs, whatever face was measured, and the conduction offsets on 40, many of them derived from measured gaps. They were 0.91 and 0.93 eV off (root mean square). Half of the valence offsets were within 0.38 eV, but 19 missed by over 1 eV, and the worst by 3.9 eV. Sorted afterwards, those with a face that is said to be made neutral by a partly filled plane, or with a warning of a field, did no better than predicting no change, and those with a gap of over 6 eV were about 1.2 eV off. The work and the dipole are unchecked. About a fifth of the library was added after this comparison: most of its magnets, ordered alloys and semimetals, every crystal of over 24 atoms, and those with Pr, Nd or a noble gas.", "properties": {"valence offset": {"bar": "missed, with a mean error in a change of 0.92 eV, against a bar of 0.35 and 1.76 for predicting no change", "least_change_taken_as_resolved": "0.95 eV"}, "conduction offset": {"bar": "missed, with a mean error in a change of 0.70 eV, against a bar of 0.35 and 1.42 for predicting no change", "least_change_taken_as_resolved": "0.95 eV"}}}, "known_limit": "Our DFT code often warns that a k-mesh, which is shifted off Γ, lacks the crystal's symmetry. For 107 bulk crystals with that warning, the HSE06 gaps were within 0.1 eV of VASP's. Its effect on the slabs is untested.", "warnings": ["Nothing tests how far the two crystals would react in time, or whether this interface could be grown. Other faces, endings or oxygen contents can give very different values."], "caution": "Some of these results are doubtful; see the notes after them.", "substrate": {"formula": "ZnGa2O4", "space_group": "Fd-3m", "lattice_lengths_A": [8.322, 8.322, 8.322], "face": "(110)", "cells_in_the_ending": 1, "outer_planes_before_relaxing": "GaO₂, Zn₂Ga₂O₄ at 1.6 Å, Ga₂O₄ at 3.1 Å (the cut goes through a plane of Ga₂O₄, and leaves it partly filled, with GaO₂)", "on_the_relaxed_bare_face": "each element's outermost atom lies at a depth of 0.0 Å for O, 0.4 Å for Ga and 1.4 Å for Zn", "hse06_gap_eV": 4.42, "r2scan_rvv10_gap_without_spin_orbit_coupling_eV": 3.2, "spin_orbit_coupling_included": true, "bare_ionisation_energy_eV": 8.62, "bare_electron_affinity_eV": 4.2}, "film": {"formula": "Ag3PO4", "space_group": "P-43n", "lattice_lengths_A": [5.982, 5.982, 5.982], "face": "(110)", "cells_in_the_ending": 1, "outer_planes_before_relaxing": "Ag, Ag₂O₂ at 1.0 Å, P₂O₄ at 2.1 Å (the cut goes through a plane of Ag₂, and leaves it partly filled, with Ag)", "on_the_relaxed_bare_face": "each element's outermost atom lies at a depth of 0.0 Å for Ag, 0.2 Å for O and 1.3 Å for P", "note": "The lattice lengths are the unstrained crystal's, and the bare levels the strained film's.", "hse06_gap_eV": 1.77, "r2scan_rvv10_gap_without_spin_orbit_coupling_eV": 0.56, "spin_orbit_coupling_included": true, "bare_ionisation_energy_eV": 6.32, "bare_electron_affinity_eV": 4.55}, "fit": "1 cell of Ag₃PO₄(110) on 1 of ZnGa₂O₄(110), with [001] along [1-10], in 49.0 Å² and 194 atoms; the film is strained by −1.6% and −1.6% in the plane and +2.8% along its normal", "values": {"valence_offset_eV": 0.78, "conduction_offset_eV": -1.87, "work_of_separation_J_per_m2": 1.33, "shortest_distance_across_A": 1.94, "interface_dipole_eV": -1.53, "alignment": "straddling (type I), with the lower conduction edge in Ag₃PO₄ and the higher valence edge in Ag₃PO₄"}, "standard_errors": {}, "definitions": {"valence_offset_eV": "The film's valence edge less the substrate's.", "conduction_offset_eV": "The film's conduction edge less the substrate's.", "work_of_separation_J_per_m2": "The energy to part the interface into two relaxed slabs, with the film still strained.", "shortest_distance_across_A": "The shortest distance between an atom of the substrate and one of the film.", "interface_dipole_eV": "How far joining raises the film's levels against the substrate's, from where a common vacuum level puts them."}, "search": ["the learned potential PET-MAD, with D3's dispersion, relaxed 32 placings, and has a work of separation of 1.29 J/m² for this one", "ZnGa₂O₄ ends, before relaxing and in one cell of its face, in GaO₂, Zn₂Ga₂O₄ at 1.6 Å, Ga₂O₄ at 3.1 Å (the cut goes through a plane of Ga₂O₄, and leaves it partly filled, with GaO₂)", "Ag₃PO₄ ends, before relaxing and in one cell of its face, in Ag, Ag₂O₂ at 1.0 Å, P₂O₄ at 2.1 Å (the cut goes through a plane of Ag₂, and leaves it partly filled, with Ag)"], "other_endings": [], "bonding": "shortest distance across 1.94 Å (O–Ga, the film's atom first); contacts within 1.17 times their covalent radii and 0.7 Å of both atoms' shortest: O–Ga 4.1 per nm² at 1.94–2.11 Å, Ag–O 8.2 per nm² at 2.23–2.45 Å, Ag–Zn 4.1 per nm² at 2.63–2.78 Å", "structure": {"cell_A": [[5.885, 0.0, 0.0], [0.0, 8.322, 0.0], [0.0, 0.0, 60.48]], "symbols": "O Ga O Zn Zn Ga Ga O O O O O O Ga Ga O O Zn Zn Ga Ga O O O O O O Ga Ga O O Zn Zn Ga Ga O O O O O O Ga Ga O O Zn Zn Ga Ga O O O O O O Ga Ga O O Zn Zn Ga Ga O O O O O O Ga Ga O O Zn Zn Ga Ga O O O O O O Ga Ga O O Zn Zn Ga Ga O O O O O Ga O Ag O O Ag Ag P P O O O O Ag Ag O O Ag Ag O O Ag Ag P P O O O O Ag Ag O O Ag Ag O O Ag Ag P P O O O O Ag Ag O O Ag Ag O O Ag Ag P P O O O O Ag Ag O O Ag Ag O O Ag Ag P P O O O O Ag Ag O O Ag Ag O O Ag Ag P P O O O O Ag Ag O O Ag", "substrate_atoms": 98, "positions_from_the_learned_potential_A": [[2.95, 4.87, 7.15], [2.95, 3.18, 7.58], [2.94, 1.29, 7.54], [2.94, 6.18, 8.55], [5.88, 3.94, 9.16], [1.6, 0.92, 8.94], [4.28, 0.91, 8.94], [4.34, 2.92, 8.91], [4.46, 7.41, 8.86], [1.55, 2.93, 8.9], [1.43, 7.41, 8.86], [2.94, 1.16, 10.31], [0.0, 0.96, 10.04], [0.0, 7.22, 10.12], [2.94, 3.12, 10.39], [2.94, 5.07, 10.42], [0.0, 5.3, 10.43], [5.88, 2.03, 11.75], [2.94, 8.23, 11.83], [4.4, 5.24, 11.77], [1.49, 5.24, 11.77], [1.31, 7.18, 11.76], [1.58, 3.22, 11.79], [4.57, 7.18, 11.76], [4.31, 3.22, 11.79], [0.0, 5.3, 13.1], [2.94, 5.11, 13.1], [2.94, 3.12, 13.24], [0.0, 7.28, 13.24], [0.0, 0.95, 13.37], [2.94, 1.14, 13.37], [2.94, 6.24, 14.71], [0.0, 4.16, 14.71], [1.47, 1.04, 14.71], [4.41, 1.04, 14.71], [4.28, 3.03, 14.71], [4.55, 7.38, 14.71], [1.61, 3.03, 14.71], [1.34, 7.38, 14.71], [2.94, 1.14, 16.04], [0.0, 0.95, 16.04], [0.0, 7.28, 16.18], [2.94, 3.12, 16.18], [2.94, 5.11, 16.31], [0.0, 5.3, 16.31], [0.0, 2.08, 17.65], [2.94, 0.0, 17.65], [4.41, 5.2, 17.65], [1.47, 5.2, 17.65], [1.34, 7.19, 17.65], [1.61, 3.22, 17.65], [4.55, 7.19, 17.65], [4.28, 3.22, 17.65], [0.0, 5.3, 18.99], [2.94, 5.11, 18.99], [2.94, 3.12, 19.12], [0.0, 7.28, 19.12], [0.0, 0.95, 19.25], [2.94, 1.14, 19.25], [2.94, 6.24, 20.59], [0.0, 4.16, 20.59], [1.47, 1.04, 20.59], [4.41, 1.04, 20.59], [4.28, 3.03, 20.59], [4.55, 7.38, 20.59], [1.61, 3.03, 20.59], [1.34, 7.38, 20.59], [2.94, 1.14, 21.93], [0.0, 0.95, 21.93], [0.0, 7.28, 22.06], [2.94, 3.12, 22.06], [2.94, 5.11, 22.2], [0.0, 5.3, 22.2], [5.88, 2.04, 23.56], [2.95, 8.29, 23.51], [4.42, 5.22, 23.52], [1.47, 5.21, 23.51], [1.34, 7.18, 23.53], [1.58, 3.22, 23.52], [4.58, 7.2, 23.54], [4.29, 3.21, 23.5], [0.01, 5.31, 24.87], [2.94, 5.07, 24.84], [2.91, 3.09, 24.94], [0.09, 7.28, 25.07], [0.08, 0.97, 25.25], [2.86, 1.15, 25.09], [3.03, 6.2, 26.44], [5.76, 4.13, 26.36], [1.51, 0.99, 26.59], [4.34, 0.96, 26.37], [4.34, 2.85, 26.29], [4.54, 7.44, 26.37], [1.6, 3.14, 26.58], [1.48, 7.37, 26.46], [3.01, 1.27, 27.78], [3.1, 3.24, 27.77], [4.0, 4.92, 27.61], [5.44, 2.36, 53.33], [4.87, 4.63, 53.04], [1.42, 0.91, 53.12], [5.52, 8.07, 52.53], [2.9, 5.55, 52.71], [5.79, 4.92, 51.83], [2.52, 0.82, 52.04], [3.42, 2.08, 52.06], [3.4, 7.88, 52.24], [0.86, 6.1, 52.1], [0.75, 3.68, 51.48], [2.98, 3.72, 50.55], [5.58, 2.0, 50.48], [4.88, 5.25, 50.6], [1.84, 0.71, 50.63], [4.63, 7.22, 49.77], [1.72, 6.98, 49.77], [4.78, 0.83, 48.76], [1.88, 4.96, 48.78], [5.63, 4.13, 48.56], [2.64, 1.72, 48.61], [5.7, 0.82, 47.5], [2.75, 4.98, 47.49], [3.64, 6.25, 47.51], [3.64, 3.72, 47.47], [0.7, 2.09, 47.47], [0.7, 7.88, 47.51], [2.72, 8.12, 46.36], [5.66, 6.0, 46.38], [4.81, 0.81, 46.23], [1.87, 4.99, 46.22], [4.23, 2.89, 45.32], [1.29, 2.9, 45.32], [4.81, 4.99, 44.42], [1.86, 0.81, 44.41], [5.66, 8.12, 44.27], [2.72, 6.0, 44.26], [5.7, 4.98, 43.15], [2.75, 0.82, 43.14], [3.64, 2.09, 43.17], [3.64, 7.88, 43.12], [0.7, 6.25, 43.13], [0.7, 3.71, 43.17], [2.72, 3.96, 42.02], [5.66, 1.84, 42.03], [4.81, 4.97, 41.88], [1.87, 0.83, 41.87], [4.23, 7.06, 40.97], [1.29, 7.06, 40.98], [4.81, 0.83, 40.07], [1.86, 4.97, 40.06], [5.66, 3.96, 39.92], [2.72, 1.84, 39.91], [5.7, 0.82, 38.8], [2.75, 4.98, 38.8], [3.64, 6.25, 38.82], [3.64, 3.72, 38.78], [0.7, 2.09, 38.78], [0.7, 7.88, 38.82], [2.72, 8.12, 37.67], [5.66, 6.0, 37.68], [4.81, 0.81, 37.54], [1.87, 4.99, 37.53], [4.23, 2.89, 36.63], [1.29, 2.9, 36.63], [4.81, 4.99, 35.72], [1.86, 0.81, 35.72], [5.66, 8.12, 35.58], [2.72, 6.0, 35.57], [5.7, 4.98, 34.46], [2.75, 0.82, 34.45], [3.64, 2.09, 34.47], [3.64, 7.88, 34.43], [0.7, 6.25, 34.44], [0.7, 3.71, 34.47], [2.67, 3.71, 33.16], [5.63, 1.57, 33.37], [4.75, 5.06, 33.24], [1.87, 0.85, 33.17], [4.19, 7.28, 32.18], [1.15, 7.03, 32.1], [4.72, 0.31, 30.28], [1.63, 4.78, 31.5], [5.16, 3.66, 31.67], [3.0, 1.66, 31.17], [0.13, 0.96, 29.72], [2.49, 4.91, 30.22], [3.8, 5.65, 30.54], [2.84, 3.46, 29.68], [0.26, 2.41, 30.23], [1.33, 0.14, 30.25], [3.11, 7.53, 28.87], [5.78, 6.78, 28.21], [0.11, 1.01, 28.15], [1.67, 5.6, 29.13], [5.6, 4.2, 28.99]], "relaxed_positions_A": [[2.95, 4.87, 7.15], [2.95, 3.18, 7.58], [2.94, 1.29, 7.54], [2.94, 6.18, 8.55], [5.88, 3.94, 9.16], [1.6, 0.92, 8.94], [4.28, 0.91, 8.94], [4.34, 2.92, 8.91], [4.46, 7.41, 8.86], [1.55, 2.93, 8.9], [1.43, 7.41, 8.86], [2.94, 1.16, 10.31], [0.0, 0.96, 10.04], [0.0, 7.22, 10.12], [2.94, 3.12, 10.39], [2.94, 5.07, 10.42], [0.0, 5.3, 10.43], [5.88, 2.03, 11.75], [2.94, 8.23, 11.83], [4.4, 5.24, 11.77], [1.49, 5.24, 11.77], [1.31, 7.18, 11.76], [1.58, 3.22, 11.79], [4.57, 7.18, 11.76], [4.31, 3.22, 11.79], [0.0, 5.3, 13.1], [2.94, 5.11, 13.1], [2.94, 3.12, 13.24], [0.0, 7.28, 13.24], [0.0, 0.95, 13.37], [2.94, 1.14, 13.37], [2.94, 6.24, 14.71], [0.0, 4.16, 14.71], [1.47, 1.04, 14.71], [4.41, 1.04, 14.71], [4.28, 3.03, 14.71], [4.55, 7.38, 14.71], [1.61, 3.03, 14.71], [1.34, 7.38, 14.71], [2.94, 1.14, 16.04], [0.0, 0.95, 16.04], [0.0, 7.28, 16.18], [2.94, 3.12, 16.18], [2.94, 5.11, 16.31], [0.0, 5.3, 16.31], [0.0, 2.08, 17.65], [2.94, 0.0, 17.65], [4.41, 5.2, 17.65], [1.47, 5.2, 17.65], [1.34, 7.19, 17.65], [1.61, 3.22, 17.65], [4.55, 7.19, 17.65], [4.28, 3.22, 17.65], [0.0, 5.3, 18.99], [2.94, 5.11, 18.99], [2.94, 3.12, 19.12], [0.0, 7.28, 19.12], [0.0, 0.95, 19.25], [2.94, 1.14, 19.25], [2.94, 6.24, 20.59], [0.0, 4.16, 20.59], [1.47, 1.04, 20.59], [4.41, 1.04, 20.59], [4.28, 3.03, 20.59], [4.55, 7.38, 20.59], [1.61, 3.03, 20.59], [1.34, 7.38, 20.59], [2.94, 1.14, 21.93], [0.0, 0.95, 21.93], [0.0, 7.28, 22.06], [2.94, 3.12, 22.06], [2.94, 5.11, 22.2], [0.0, 5.3, 22.2], [5.88, 2.04, 23.57], [2.95, 8.3, 23.52], [4.42, 5.22, 23.52], [1.47, 5.21, 23.52], [1.34, 7.18, 23.52], [1.58, 3.21, 23.52], [4.58, 7.2, 23.54], [4.29, 3.21, 23.5], [0.01, 5.31, 24.86], [2.94, 5.07, 24.83], [2.92, 3.09, 24.94], [0.09, 7.28, 25.07], [0.08, 0.97, 25.25], [2.87, 1.15, 25.09], [3.03, 6.21, 26.44], [5.78, 4.12, 26.35], [1.52, 0.99, 26.59], [4.35, 0.96, 26.39], [4.35, 2.86, 26.29], [4.54, 7.43, 26.37], [1.6, 3.14, 26.57], [1.47, 7.38, 26.45], [3.01, 1.27, 27.79], [3.09, 3.25, 27.78], [3.97, 4.93, 27.61], [5.43, 2.34, 53.31], [4.87, 4.61, 53.03], [1.42, 0.89, 53.11], [5.52, 8.05, 52.51], [2.9, 5.53, 52.69], [5.78, 4.9, 51.82], [2.52, 0.8, 52.03], [3.42, 2.06, 52.05], [3.39, 7.86, 52.23], [0.85, 6.08, 52.08], [0.75, 3.66, 51.47], [2.98, 3.7, 50.54], [5.57, 1.98, 50.47], [4.87, 5.23, 50.58], [1.83, 0.69, 50.61], [4.62, 7.2, 49.76], [1.72, 6.96, 49.76], [4.78, 0.81, 48.74], [1.88, 4.94, 48.77], [5.62, 4.11, 48.54], [2.64, 1.7, 48.6], [5.69, 0.8, 47.48], [2.75, 4.96, 47.48], [3.63, 6.23, 47.5], [3.64, 3.7, 47.46], [0.69, 2.07, 47.46], [0.7, 7.86, 47.5], [2.71, 8.1, 46.35], [5.66, 5.98, 46.36], [4.8, 0.79, 46.22], [1.86, 4.97, 46.21], [4.23, 2.87, 45.31], [1.28, 2.88, 45.31], [4.81, 4.97, 44.4], [1.86, 0.79, 44.4], [5.65, 8.1, 44.26], [2.72, 5.98, 44.25], [5.69, 4.96, 43.14], [2.75, 0.8, 43.13], [3.63, 2.07, 43.15], [3.64, 7.86, 43.11], [0.69, 6.23, 43.11], [0.7, 3.69, 43.15], [2.71, 3.94, 42.0], [5.66, 1.82, 42.02], [4.8, 4.95, 41.87], [1.86, 0.81, 41.86], [4.23, 7.04, 40.96], [1.28, 7.04, 40.96], [4.81, 0.81, 40.06], [1.86, 4.95, 40.05], [5.65, 3.94, 39.91], [2.72, 1.82, 39.9], [5.69, 0.8, 38.79], [2.75, 4.96, 38.78], [3.63, 6.23, 38.81], [3.64, 3.7, 38.76], [0.69, 2.07, 38.77], [0.7, 7.86, 38.81], [2.71, 8.1, 37.66], [5.66, 5.98, 37.67], [4.8, 0.79, 37.52], [1.86, 4.97, 37.52], [4.23, 2.87, 36.61], [1.28, 2.88, 36.62], [4.81, 4.97, 35.71], [1.86, 0.79, 35.7], [5.65, 8.1, 35.57], [2.72, 5.98, 35.55], [5.69, 4.96, 34.44], [2.75, 0.8, 34.44], [3.63, 2.07, 34.46], [3.64, 7.86, 34.42], [0.69, 6.23, 34.42], [0.7, 3.69, 34.46], [2.69, 3.76, 33.19], [5.63, 1.57, 33.39], [4.75, 5.04, 33.22], [1.86, 0.83, 33.16], [4.19, 7.28, 32.17], [1.17, 7.04, 32.11], [4.7, 0.32, 30.26], [1.64, 4.79, 31.51], [5.21, 3.66, 31.66], [3.0, 1.67, 31.19], [0.11, 0.96, 29.72], [2.5, 4.91, 30.23], [3.8, 5.66, 30.53], [2.84, 3.46, 29.69], [0.23, 2.42, 30.21], [1.31, 0.16, 30.25], [3.1, 7.53, 28.88], [5.78, 6.76, 28.22], [0.1, 1.0, 28.14], [1.66, 5.6, 29.14], [5.58, 4.21, 28.98]], "largest_force_eV_per_A": 0.062}, "notes_on_the_results": {"warnings": ["ZnGa₂O₄'s bare levels, and so the dipole, are those of its partly filled plane, and may be far from a real surface's. So may the line-up, where the crystals hardly bond.", "Ag₃PO₄'s bare levels, and so the dipole, are those of its partly filled plane, and may be far from a real surface's. So may the line-up, where the crystals hardly bond.", "The joined cell has rearranged, moving an atom of Ag in Ag₃PO₄ by 2.3 Å, and another search could end elsewhere.", "Alone, the slab of Ag₃PO₄ has rearranged, moving an atom of Ag by 1.5 Å. Its bare levels are that slab's, and the work is measured against it."]}, "run_times": ["structure search with the learned potential PET-MAD and D3 (194 atoms): 503 s on 16 vCPUs (AMD EPYC).", "r²SCAN+rVV10 potentials and edges of a bulk crystal in our DFT code, 2 runs (14 to 16 atoms): 4 to 12 s each on 16 vCPUs (AMD EPYC, Intel Xeon).", "HSE06 band edges of a bulk crystal in our DFT code, 2 runs (14 to 16 atoms): 15 to 18 s each on 16 vCPUs (AMD EPYC, Intel Xeon).", "r²SCAN+rVV10 relaxation of a slab in our DFT code, 3 runs (96 to 194 atoms): 63 to 515 s each on 16 vCPUs (Intel Xeon).", "r²SCAN+rVV10 single point of a slab in our DFT code, 3 runs (96 to 194 atoms): 100 to 438 s each on 16 vCPUs (Intel Xeon)."]}